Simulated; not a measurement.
{"formula": "Sr3Os2O10", "space_group": "C2/m", "property": "effective masses", "method": {"name": "r²SCAN without spin–orbit coupling or phonons, as the bare bands' conductivity masses, averaged over each edge's carriers at 300 K", "program": "The DFT code and BoltzTraP2 26.3.1"}, "notes": ["A carrier's mass is the harmonic mean over directions.", "The distance to the next band is the least at one k-point, among the states within 0.1 eV of the edge.", "Spin–orbit coupling on its heavy atoms can change the masses markedly.", "Coordinates of k are in the reciprocal axes of the conventional cell."], "caution": "Some of these results are doubtful; see the notes after them.", "structure": {"cell": {"a": 8.076, "b": 7.977, "c": 7.11, "beta": 115.01}, "sites": [["Sr", "2a", 0, 0, 0], ["Sr", "4h", 0, 0.2592, 0.5], ["Os", "4i", 0.3545, 0, 0.812], ["O", "4i", 0.1054, 0, 0.7203], ["O", "4i", 0.3147, 0, 0.528], ["O", "4i", 0.3619, 0, 0.09], ["O", "8j", 0.1189, 0.2769, 0.1949]], "relaxed_in": "r²SCAN", "starting_structure": "a guess, made by putting other elements into another crystal's structure, and relaxing or resizing it with learned potentials"}, "values": {"electron_mass_mₑ": 3.8, "electron_masses_by_direction_mₑ": {"at 2° from the normal to the ab plane": 2.2, "along b": 5.6, "at 2° from a": 6.3}, "electron_density_of_states_mass_mₑ": 5.0, "effective_density_of_conduction_states_at_300_K_per_cm3": 2.8e+20, "conduction_bottom_at": "near k = (0, 0.87, 0)", "distance_to_the_next_conduction_band_eV": 0.53, "hole_mass_mₑ": 2.5, "hole_masses_by_direction_mₑ": {"at 11° from the normal to the bc plane": 1.0, "at 11° from c": 5.8, "along b": 33}, "hole_density_of_states_mass_mₑ": 9.3, "effective_density_of_valence_states_at_300_K_per_cm3": 7.1e+20, "valence_top_at": "near k = (0.53, 0, −0.16)", "distance_to_the_next_valence_band_eV": 0.92}, "ground_state": {"method": "r²SCAN", "program": "dft", "energy_above_hull_meV_per_atom": 0, "magnetic_order": "none"}, "notes_on_the_results": {"notes": ["HSE06 puts the valence top at zone-boundary point k = (0, 0, 0.5), so the holes' masses may differ from these.", "The gap of these bands, 0.57 eV, is well under HSE06's with spin–orbit coupling, 1.30, but HSE06 can overstate the gaps of such compounds, so either may be the nearer.", "The remaining notes are on the crystal's structure and ground state.", "At its size, the gap in r²SCAN is typically 20 to 40% too narrow, by our tests, and can be under half the real one."], "on_the_method": {"known_error": "We have no test on bands as narrow as its electrons', whose masses depend strongly on the functional, and whose real carriers often hop as small polarons."}}, "run_times": {"this_property": ["r²SCAN single point with band energies, 5 runs (15 atoms, 128 k-points): from 9 s (bands at 72 k-points) to 22 s (bands at 320 k-points) on 16 vCPUs, summing to 75 s.", "r²SCAN single point with band energies (15 atoms, 128 k-points, bands at 2 k-points): 16 s on 4 vCPUs (Intel Xeon).", "BoltzTraP2, band interpolation and Boltzmann transport (15 atoms, 3 bands, 603 irreducible k-points): 5 s on 4 vCPUs (Intel Xeon).", "Together these used 21 vCPU-minutes."]}}